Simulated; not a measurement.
{"formula": "BaAg2S2", "space_group": "Pnma", "property": "band gap", "method": {"name": "HSE06, without phonons or spin–orbit coupling, but for the values that name the coupling", "program": "dft", "known_error": "In our tests on 80 compounds of Cu or Ag, HSE06 missed the measured gap by 0.35 eV on average, and was usually too narrow."}, "caution": "The crystal's structure or ground state is in some doubt; see the notes after the results.", "structure": {"cell": {"a": 10.127, "b": 4.234, "c": 10.954}, "sites": [["Ag", "4c", 0.0586, 0.25, 0.0921], ["Ag", "4c", 0.0719, 0.25, 0.5512], ["Ba", "4c", 0.2519, 0.25, 0.8109], ["S", "4c", 0.3206, 0.25, 0.5205], ["S", "4c", 0.4854, 0.25, 0.1852]], "relaxed_in": "r²SCAN", "starting_structure": "a guess, made by putting other elements into another crystal's structure, and relaxing or resizing it with learned potentials"}, "values": {"band_gap_eV": 1.38, "gap_type": "direct", "valence_top_at": "Γ", "conduction_bottom_at": "Γ", "least_direct_gap_eV": 1.38, "band_gap_with_spin_orbit_eV": 1.37}, "ground_state": {"method": "r²SCAN", "program": "dft", "energy_above_hull_meV_per_atom": 24, "band_gap_eV": 0.86, "magnetic_order": "none"}, "notes_on_the_results": {"notes": ["The gap with spin–orbit coupling is HSE06's, less the 0.01 eV that the coupling takes from the gap in r²SCAN on this structure.", "The remaining notes are on the crystal's structure and ground state.", "The crystal lies 24 meV per atom above another structure of this formula, one from our own calculations in space group R-3."]}, "run_times": {"this_property": ["HSE06 single point (20 atoms, 32 k-points): 51 s on 32 vCPUs (Intel Xeon).", "r²SCAN+SOC single point with band energies (20 atoms, 32 k-points, with a search for the band edges over many further k-points): 59 s on 16 vCPUs (Intel Xeon).", "Together these used 43 vCPU-minutes.", "Of these, the runs added for a study of the band edges with spin–orbit coupling (methods run: r²SCAN+SOC) used 16 vCPU-minutes.", "A calculation may also rest on runs that weren't added for it."]}}